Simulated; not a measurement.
{"material": "amorphous Si₉₄Y₆ oxide", "family": "silicate, aluminate and oxynitride glasses", "design": {"Al": 0, "Mg": 0, "Sr": 0, "La": 0, "Y": 6, "Sc": 0, "Ta": 0, "Ti": 0, "nitrogen": 0}, "nominal_atomic_percent": {"Si": 31.65, "Y": 2.02, "O": 66.33}, "method": "One small cell of this glass, which a learned potential quenched from the melt. r²SCAN in the DFT code relaxed the atoms without spin, in a cell whose volume the potential had set, and HSE06 was run on the result. A gap lies between a cell's highest filled and lowest empty levels at Γ, so tail and defect states count. The formation energy is from the elements' crystals and O₂ and N₂ molecules, with no correction. The quench is many orders of magnitude faster than any real melt's, and the glass has no hydrogen or pores, so a deposited film may be denser or lighter. This composition may crystallise or unmix when it is really melted.", "check_against_measurements": "None of these values has been checked against measurements.", "atoms_in_the_cell": {"O": 53, "Si": 25, "Y": 2}, "shows_crystalline_order": false, "formation_energy_ev_per_atom": -2.949, "r2scan_gap_ev": 5.431, "hse06_gap_ev": 6.511, "relaxation": {"converged": true, "steps": 8, "energy_change_ev": -0.103, "largest_force_left_ev_per_angstrom": 0.045}, "structure_from_the_learned_potential": {"cubic_cell_side_angstrom": 10.685, "positions_angstrom": {"O": [[9.387, 3.599, 8.392], [6.996, 4.437, 3.487], [10.34, 3.335, 4.164], [5.132, 1.652, 1.217], [3.291, 3.461, 0.385], [3.017, 6.211, 4.919], [6.701, 7.842, 7.298], [8.216, 5.886, 8.0], [2.271, 5.98, 7.509], [3.525, 8.398, 3.521], [9.136, 7.842, 6.361], [1.292, 8.479, 2.058], [3.756, 3.459, 7.357], [5.119, 4.465, 1.777], [1.87, 4.11, 5.648], [3.536, 7.945, 0.827], [3.545, 2.342, 2.808], [7.488, 5.964, 5.537], [1.994, 5.493, 10.257], [10.67, 5.979, 8.694], [5.08, 0.216, 3.614], [4.617, 7.927, 5.907], [5.304, 6.494, 3.556], [3.163, 10.482, 7.403], [0.613, 0.476, 4.053], [1.159, 4.109, 1.837], [0.87, 3.207, 10.055], [6.215, 3.3, 8.039], [8.867, 5.341, 10.441], [5.159, 5.72, 7.507], [9.636, 7.304, 1.478], [1.949, 7.837, 9.344], [8.099, 3.353, 5.555], [9.764, 1.734, 6.425], [3.738, 9.838, 9.921], [6.086, 1.035, 6.48], [10.1, 8.024, 3.928], [7.867, 1.38, 8.391], [8.833, 1.185, 3.993], [3.18, 10.409, 1.914], [2.921, 1.604, 5.546], [5.128, 1.038, 8.864], [5.588, 4.098, 5.602], [10.269, 1.974, 1.982], [9.803, 9.973, 2.186], [0.458, 6.321, 5.592], [1.438, 2.404, 7.482], [10.453, 1.189, 8.824], [9.388, 4.67, 2.157], [2.466, 1.224, 9.513], [7.228, 6.183, 1.651], [0.83, 8.932, 6.04], [4.486, 7.736, 8.781]], "Si": [[7.929, 6.894, 6.795], [6.119, 5.445, 2.584], [1.533, 6.313, 8.933], [7.069, 4.475, 5.073], [2.585, 2.904, 6.412], [4.149, 7.224, 4.444], [1.881, 5.687, 5.944], [4.329, 3.068, 1.542], [9.299, 5.148, 8.91], [9.259, 2.408, 4.982], [2.881, 8.816, 2.063], [8.801, 5.901, 1.277], [3.659, 0.334, 8.856], [10.471, 3.518, 2.522], [10.511, 7.825, 5.486], [4.252, 0.862, 2.422], [1.169, 2.008, 9.046], [1.825, 4.088, 0.349], [9.285, 2.024, 8.015], [10.098, 0.68, 3.015], [5.179, 4.162, 7.167], [6.318, 1.656, 7.93], [5.175, 7.316, 7.397], [10.383, 8.446, 2.4], [3.425, 8.28, 9.9]], "Y": [[1.09, 0.325, 6.104], [4.55, 10.66, 5.611]]}}, "structure_relaxed_by_dft": {"cubic_cell_side_angstrom": 10.685, "positions_angstrom": {"O": [[9.409, 3.626, 8.39], [7.006, 4.412, 3.501], [10.349, 3.329, 4.155], [5.063, 1.62, 1.184], [3.29, 3.494, 0.354], [3.012, 6.185, 4.926], [6.696, 7.851, 7.294], [8.194, 5.885, 8.003], [2.26, 5.954, 7.514], [3.501, 8.331, 3.474], [9.148, 7.841, 6.381], [1.261, 8.465, 2.048], [3.78, 3.427, 7.337], [5.122, 4.405, 1.795], [1.871, 4.087, 5.641], [3.501, 7.928, 0.786], [3.471, 2.32, 2.759], [7.476, 5.985, 5.537], [1.966, 5.538, 10.265], [10.658, 6.028, 8.662], [5.042, 0.229, 3.582], [4.628, 7.909, 5.863], [5.288, 6.437, 3.543], [3.26, 10.527, 7.413], [0.575, 0.434, 4.094], [1.146, 4.109, 1.813], [0.89, 3.236, 10.022], [6.223, 3.352, 8.121], [8.904, 5.355, 10.448], [5.131, 5.726, 7.488], [9.606, 7.289, 1.524], [1.948, 7.868, 9.296], [8.144, 3.391, 5.588], [9.775, 1.736, 6.427], [3.741, 9.857, 9.942], [6.12, 1.166, 6.511], [10.128, 8.036, 3.96], [7.886, 1.417, 8.421], [8.813, 1.213, 3.992], [3.128, 10.383, 1.901], [2.927, 1.589, 5.504], [5.164, 1.071, 8.923], [5.628, 4.066, 5.631], [10.299, 1.945, 2.002], [9.767, 9.962, 2.216], [0.444, 6.296, 5.602], [1.473, 2.36, 7.461], [10.472, 1.213, 8.826], [9.373, 4.635, 2.153], [2.491, 1.248, 9.531], [7.211, 6.132, 1.637], [0.851, 8.89, 6.095], [4.47, 7.78, 8.737]], "Si": [[7.924, 6.906, 6.797], [6.119, 5.393, 2.584], [1.525, 6.343, 8.924], [7.086, 4.483, 5.084], [2.605, 2.88, 6.388], [4.142, 7.19, 4.418], [1.875, 5.667, 5.947], [4.293, 3.04, 1.525], [9.306, 5.175, 8.905], [9.265, 2.415, 4.983], [2.849, 8.79, 2.034], [8.797, 5.884, 1.29], [3.699, 0.362, 8.879], [10.475, 3.496, 2.515], [10.526, 7.812, 5.509], [4.194, 0.843, 2.399], [1.196, 2.017, 9.035], [1.82, 4.115, 0.333], [9.304, 2.05, 8.022], [10.075, 0.662, 3.038], [5.198, 4.161, 7.182], [6.333, 1.713, 7.992], [5.166, 7.323, 7.364], [10.361, 8.444, 2.421], [3.416, 8.307, 9.871]], "Y": [[1.102, 0.285, 6.128], [4.631, 0.06, 5.616]]}}, "run_times": ["a learned potential's quench at 7 K/ps in LAMMPS, 4 melts to a run, 4 runs (401 atoms): 3,328 to 3,912 s each on 4 vCPUs (AMD EPYC, Intel Xeon).", "a learned potential's quench of 6 small cells in LAMMPS (80 atoms): 222 s on 4 vCPUs (AMD EPYC).", "r²SCAN relaxation, 6 runs (80 atoms): 29 to 100 s each on 16 vCPUs (AMD EPYC, Intel Xeon).", "r²SCAN single point, 6 runs (80 atoms): 5 to 16 s each on 16 vCPUs (AMD EPYC, Intel Xeon).", "HSE06 single point, 6 runs (80 atoms): 12 to 25 s each on 16 vCPUs (AMD EPYC, Intel Xeon)."]}